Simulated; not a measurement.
{"material": "Pnma Ca₂Ge(011) on R3m GeTe(11-20)", "family": "junctions of semiconductors and insulators", "design": {"substrate": "GeTe", "film": "Ca2Ge", "fit": 1}, "method": "One abrupt interface between two stoichiometric slabs in vacuum, at 0 K, with the film strained to the substrate. Indices are on the axes of each space group's standard setting. Each crystal was relaxed beforehand in r²SCAN+rVV10 in VASP. The learned potential PET-MAD ranked its faces and endings, and with D3 chose the arrangement, and but for magnetic metals and some other magnets set the film's thinning and inner displacements and each slab's far face, which DFT holds as they are. r²SCAN+rVV10 in our DFT code (PAW, 480 eV, dipole correction) relaxed up to 6 Å on each side of the interface, and the same atoms of each slab alone, for up to three pairs of endings. The values are those of the pair with the highest work of separation less the cost of its two cuts, which is the potential's less what the bare slabs gain in DFT. Band edges are those of the unstrained bulk crystals in HSE06, plus any spin–orbit shift, lined up by the atoms' potentials in each slab's middle, and followed to the interface along any field there. The spin–orbit shifts of GeTe are HSE06's own, on that build. They're how far the whole zone's edges move, against the mean potential, when the coupling is turned on. The spin–orbit shifts of Ca₂Ge are from r²SCAN in VASP.", "check_against_measurements": {"summary": "The valence offsets were compared with published measurements on 103 pairs, whatever face was measured, and the conduction offsets on 40, many of them derived from measured gaps. They were 0.91 and 0.93 eV off (root mean square). Half of the valence offsets were within 0.38 eV, but 19 missed by over 1 eV, and the worst by 3.9 eV. Sorted afterwards, those with a face that is said to be made neutral by a partly filled plane, or with a warning of a field, did no better than predicting no change, and those with a gap of over 6 eV were about 1.2 eV off. The work and the dipole are unchecked. About a fifth of the library was added after this comparison: most of its magnets, ordered alloys and semimetals, every crystal of over 24 atoms, and those with Pr, Nd or a noble gas.", "properties": {"valence offset": {"bar": "missed, with a mean error in a change of 0.92 eV, against a bar of 0.35 and 1.76 for predicting no change", "least_change_taken_as_resolved": "0.95 eV"}, "conduction offset": {"bar": "missed, with a mean error in a change of 0.70 eV, against a bar of 0.35 and 1.42 for predicting no change", "least_change_taken_as_resolved": "0.95 eV"}}}, "known_limit": "Our DFT code often warns that a k-mesh, which is shifted off Γ, lacks the crystal's symmetry. For 107 bulk crystals with that warning, the HSE06 gaps were within 0.1 eV of VASP's. Its effect on the slabs is untested.", "warnings": ["Nothing tests how far the two crystals would react in time, or whether this interface could be grown. Other faces, endings or oxygen contents can give very different values."], "caution": "Some of these results are doubtful; see the notes after them.", "substrate": {"formula": "GeTe", "space_group": "R3m", "lattice_lengths_A": [4.177, 4.177, 10.751], "face": "(11-20)", "cells_in_the_ending": 1, "outer_planes_before_relaxing": "GeTe, GeTe at 2.1 Å", "on_the_relaxed_bare_face": "each element's outermost atom lies at a depth of 0.0 Å for Te and 0.2 Å for Ge", "hse06_gap_eV": 0.6, "r2scan_rvv10_gap_without_spin_orbit_coupling_eV": 0.55, "spin_orbit_coupling_included": true, "bare_ionisation_energy_eV": 4.65, "bare_electron_affinity_eV": 4.05}, "film": {"formula": "Ca2Ge", "space_group": "Pnma", "lattice_lengths_A": [7.615, 4.823, 8.999], "face": "(011)", "cells_in_the_ending": 1, "outer_planes_before_relaxing": "Ca₂, Ca₂Ge₂ at 1.1 Å, Ca₂Ge₂ at 2.5 Å", "on_the_relaxed_bare_face": "each element's outermost atom lies at a depth of 0.0 Å for Ca and 0.9 Å for Ge", "note": "The lattice lengths are the unstrained crystal's, and the bare levels the strained film's.", "hse06_gap_eV": 0.69, "r2scan_rvv10_gap_without_spin_orbit_coupling_eV": 0.56, "spin_orbit_coupling_included": true, "bare_ionisation_energy_eV": 2.49, "bare_electron_affinity_eV": 1.79}, "fit": "1 cell of Ca₂Ge(011) on 3 of GeTe(11-20), with [100] along [1-102], in 77.8 Å² and 138 atoms; the film is strained by +1.8% and −1.7% in the plane and +0.1% along its normal", "values": {"valence_offset_eV": 0.08, "conduction_offset_eV": 0.18, "work_of_separation_J_per_m2": 1.51, "shortest_distance_across_A": 2.3, "interface_dipole_eV": -2.08, "alignment": "between types I and II, as the two valence edges are nearly level"}, "standard_errors": {}, "definitions": {"valence_offset_eV": "The film's valence edge less the substrate's.", "conduction_offset_eV": "The film's conduction edge less the substrate's.", "work_of_separation_J_per_m2": "The energy to part the interface into two relaxed slabs, with the film still strained.", "shortest_distance_across_A": "The shortest distance between an atom of the substrate and one of the film.", "interface_dipole_eV": "How far joining raises the film's levels against the substrate's, from where a common vacuum level puts them."}, "search": ["the learned potential PET-MAD, with D3's dispersion, relaxed 32 placings, and has a work of separation of 1.57 J/m² for this one", "GeTe ends, before relaxing and in one cell of its face, in GeTe, GeTe at 2.1 Å", "Ca₂Ge ends, before relaxing and in one cell of its face, in Ca₂, Ca₂Ge₂ at 1.1 Å, Ca₂Ge₂ at 2.5 Å"], "other_endings": [], "bonding": "shortest distance across 2.30 Å (Ge–Ge, the film's atom first); contacts within 1.17 times their covalent radii and 0.7 Å of both atoms' shortest: Ge–Ge 2.6 per nm² at 2.30–2.62 Å, Ge–Te 1.3 per nm² at 2.76 Å, Ca–Ge 9.0 per nm² at 2.86–3.27 Å, Ca–Te 11.6 per nm² at 3.01–3.58 Å", "structure": {"cell_A": [[4.6, 6.002, 0.0], [-8.358, 6.002, 0.0], [0.0, 0.0, 61.44]], "symbols": "Ge Te Ge Te Ge Te Ge Te Ge Te Ge Te Ge Te Ge Te Ge Te Ge Te Ge Te Ge Te Ge Te Ge Te Ge Te Ge Te Ge Te Ge Te Ge Te Ge Te Ge Te Ge Te Ge Te Ge Te Ge Te Ge Te Ge Te Ge Te Ge Te Ge Te Ge Te Ge Te Ge Te Ca Ca Ca Ca Ge Ge Ge Ge Ca Ca Ca Ca Ca Ca Ca Ca Ge Ge Ge Ge Ca Ca Ca Ca Ca Ca Ca Ca Ge Ge Ge Ge Ca Ca Ca Ca Ca Ca Ca Ca Ge Ge Ge Ge Ca Ca Ca Ca Ca Ca Ca Ca Ge Ge Ge Ge Ca Ca Ca Ca Ca Ca Ca Ca Ge Ge Ge Ge Ca Ca Ca Ca", "substrate_atoms": 66, "positions_from_the_learned_potential_A": [[-4.34, 6.07, 7.24], [0.07, 8.76, 6.97], [-1.96, 8.94, 8.85], [-6.56, 5.78, 9.04], [-4.13, 6.08, 11.31], [0.1, 8.8, 11.23], [-1.76, 8.99, 13.3], [-6.51, 5.79, 13.3], [-4.06, 5.99, 15.39], [0.11, 8.8, 15.39], [-1.76, 8.99, 17.47], [-6.51, 5.79, 17.47], [-4.06, 5.99, 19.56], [0.11, 8.8, 19.56], [-1.76, 8.99, 21.65], [-6.51, 5.79, 21.65], [-4.12, 5.89, 23.81], [0.12, 8.8, 23.76], [-1.91, 9.01, 25.65], [-6.46, 5.77, 25.65], [-3.56, 6.16, 28.17], [-0.81, 8.98, 29.26], [4.3, 6.07, 7.24], [-4.25, 8.76, 6.97], [2.08, 2.94, 8.85], [2.08, 5.78, 9.04], [-0.09, 0.08, 11.31], [-4.22, 8.8, 11.23], [2.28, 2.99, 13.3], [2.13, 5.79, 13.3], [4.58, 5.99, 15.39], [-4.21, 8.8, 15.39], [2.28, 2.99, 17.47], [2.13, 5.79, 17.47], [4.58, 5.99, 19.56], [-4.21, 8.8, 19.56], [2.28, 2.99, 21.65], [2.13, 5.79, 21.65], [4.38, 5.94, 23.87], [-4.15, 8.76, 23.84], [2.17, 2.98, 25.81], [2.17, 5.74, 25.94], [3.23, 6.74, 29.62], [-4.48, 8.8, 28.02], [-0.02, 6.07, 7.24], [-0.21, 2.76, 6.97], [-2.24, 2.94, 8.85], [-2.24, 5.78, 9.04], [0.19, 6.08, 11.31], [-0.18, 2.79, 11.23], [-2.04, 2.99, 13.3], [-2.19, 5.79, 13.3], [0.26, 5.99, 15.39], [-0.17, 2.79, 15.39], [-2.04, 2.99, 17.47], [-2.19, 5.79, 17.47], [0.26, 5.99, 19.56], [-0.17, 2.79, 19.56], [-2.04, 2.99, 21.65], [-2.19, 5.79, 21.65], [0.34, 5.95, 23.87], [-0.27, 2.77, 23.85], [-2.14, 2.98, 25.9], [-2.15, 5.8, 25.9], [-1.25, 6.39, 29.82], [-0.31, 2.72, 28.1], [-3.65, 5.46, 54.47], [2.14, 4.54, 54.47], [-7.14, 5.6, 53.73], [0.92, 7.71, 53.77], [-0.77, 5.23, 53.53], [-5.17, 7.93, 53.49], [-5.21, 3.81, 52.37], [3.27, 6.5, 52.39], [0.5, 2.8, 52.32], [-2.38, 7.47, 52.32], [-2.55, 3.96, 51.1], [-4.49, 9.92, 51.09], [-5.59, 6.38, 50.61], [0.67, 6.11, 50.63], [-0.62, 1.12, 49.48], [-1.08, 9.0, 49.49], [-2.75, 6.45, 49.36], [1.42, 3.41, 49.35], [-2.72, 11.05, 48.11], [1.46, 8.09, 48.13], [-1.1, 4.38, 48.0], [-4.4, 8.5, 47.99], [-4.43, 5.12, 46.91], [2.21, 5.33, 46.92], [0.85, 1.72, 46.31], [-1.2, 7.51, 46.31], [-2.48, 2.46, 45.22], [-2.95, 10.34, 45.23], [-4.62, 7.79, 45.11], [-0.44, 4.75, 45.1], [3.77, 6.39, 43.86], [-0.41, 9.43, 43.87], [-2.97, 5.72, 43.75], [2.1, 3.84, 43.74], [-6.3, 6.46, 42.66], [0.35, 6.67, 42.66], [-1.01, 3.06, 42.06], [-3.06, 8.85, 42.06], [-4.35, 3.8, 40.97], [3.55, 5.68, 40.98], [1.88, 3.13, 40.86], [-2.31, 6.09, 40.84], [1.91, 7.73, 39.61], [-2.27, 10.77, 39.62], [-4.83, 7.06, 39.49], [0.23, 5.18, 39.49], [0.2, 1.8, 38.4], [-1.52, 8.01, 38.41], [-2.88, 4.4, 37.8], [-4.93, 10.19, 37.8], [-6.21, 5.14, 36.72], [1.68, 7.02, 36.72], [0.01, 4.47, 36.6], [-4.17, 7.43, 36.59], [0.04, 9.07, 35.35], [4.22, 6.11, 35.37], [1.61, 2.33, 35.32], [-1.62, 6.56, 35.24], [-1.62, 3.12, 34.01], [-3.49, 9.38, 34.18], [-4.71, 5.76, 33.71], [1.56, 5.41, 33.72], [0.36, 0.59, 32.25], [-0.38, 8.41, 32.41], [-1.93, 5.88, 32.33], [-6.02, 8.8, 32.55], [-5.93, 4.93, 31.09], [2.17, 7.34, 31.6], [1.44, 4.42, 30.1], [-4.04, 7.58, 30.81], [-2.59, 3.84, 30.05], [-7.32, 5.48, 28.51]], "relaxed_positions_A": [[-4.34, 6.07, 7.24], [0.07, 8.76, 6.97], [-1.96, 8.94, 8.85], [-6.56, 5.78, 9.04], [-4.13, 6.08, 11.31], [0.1, 8.8, 11.23], [-1.76, 8.99, 13.3], [-6.51, 5.79, 13.3], [-4.06, 5.99, 15.39], [0.11, 8.8, 15.39], [-1.76, 8.99, 17.47], [-6.51, 5.79, 17.47], [-4.06, 5.99, 19.56], [0.11, 8.8, 19.56], [-1.76, 8.99, 21.65], [-6.51, 5.79, 21.65], [-4.06, 5.91, 23.82], [0.11, 8.78, 23.74], [-1.93, 9.04, 25.62], [-6.47, 5.79, 25.64], [-3.66, 6.08, 28.12], [-0.79, 8.93, 29.21], [4.3, 6.07, 7.24], [-4.25, 8.76, 6.97], [2.08, 2.94, 8.85], [2.08, 5.78, 9.04], [-0.09, 0.08, 11.31], [-4.22, 8.8, 11.23], [2.28, 2.99, 13.3], [2.13, 5.79, 13.3], [4.58, 5.99, 15.39], [-4.21, 8.8, 15.39], [2.28, 2.99, 17.47], [2.13, 5.79, 17.47], [4.58, 5.99, 19.56], [-4.21, 8.8, 19.56], [2.28, 2.99, 21.65], [2.13, 5.79, 21.65], [4.4, 5.96, 23.84], [-4.16, 8.78, 23.82], [2.16, 3.01, 25.76], [2.14, 5.76, 25.94], [3.25, 6.71, 29.66], [-4.46, 8.71, 27.96], [-0.02, 6.07, 7.24], [-0.21, 2.76, 6.97], [-2.24, 2.94, 8.85], [-2.24, 5.78, 9.04], [0.19, 6.08, 11.31], [-0.18, 2.79, 11.23], [-2.04, 2.99, 13.3], [-2.19, 5.79, 13.3], [0.26, 5.99, 15.39], [-0.17, 2.79, 15.39], [-2.04, 2.99, 17.47], [-2.19, 5.79, 17.47], [0.26, 5.99, 19.56], [-0.17, 2.79, 19.56], [-2.04, 2.99, 21.65], [-2.19, 5.79, 21.65], [0.31, 5.95, 23.86], [-0.27, 2.8, 23.84], [-2.14, 2.99, 25.87], [-2.11, 5.81, 25.88], [-1.21, 6.34, 29.85], [-0.36, 2.7, 28.1], [-3.66, 5.49, 54.46], [2.13, 4.57, 54.47], [-7.15, 5.63, 53.72], [0.91, 7.74, 53.77], [-0.77, 5.26, 53.52], [-5.18, 7.96, 53.48], [-5.22, 3.84, 52.36], [3.26, 6.52, 52.38], [0.49, 2.82, 52.32], [-2.38, 7.49, 52.31], [-2.55, 3.98, 51.09], [-4.5, 9.95, 51.08], [-5.6, 6.41, 50.61], [0.67, 6.13, 50.63], [-0.62, 1.14, 49.47], [-1.09, 9.02, 49.48], [-2.76, 6.48, 49.36], [1.41, 3.43, 49.34], [-2.73, 11.07, 48.11], [1.45, 8.12, 48.12], [-1.11, 4.4, 47.99], [-4.4, 8.52, 47.99], [-4.44, 5.14, 46.91], [2.2, 5.36, 46.91], [0.84, 1.74, 46.3], [-1.2, 7.53, 46.3], [-2.49, 2.48, 45.22], [-2.95, 10.36, 45.23], [-4.63, 7.81, 45.1], [-0.45, 4.77, 45.09], [3.76, 6.41, 43.85], [-0.41, 9.45, 43.87], [-2.97, 5.74, 43.74], [2.09, 3.86, 43.73], [-6.3, 6.48, 42.65], [0.34, 6.7, 42.66], [-1.02, 3.08, 42.05], [-3.07, 8.87, 42.05], [-4.35, 3.82, 40.96], [3.54, 5.7, 40.97], [1.87, 3.15, 40.85], [-2.32, 6.11, 40.84], [1.9, 7.75, 39.6], [-2.28, 10.79, 39.61], [-4.84, 7.08, 39.49], [0.22, 5.2, 39.48], [0.19, 1.82, 38.4], [-1.53, 8.04, 38.4], [-2.89, 4.42, 37.8], [-4.94, 10.21, 37.8], [-6.22, 5.16, 36.71], [1.67, 7.04, 36.72], [0.0, 4.49, 36.59], [-4.18, 7.45, 36.58], [0.03, 9.09, 35.35], [4.21, 6.13, 35.36], [1.61, 2.35, 35.32], [-1.61, 6.59, 35.23], [-1.63, 3.15, 34.01], [-3.52, 9.38, 34.19], [-4.66, 5.8, 33.71], [1.51, 5.39, 33.7], [0.39, 0.51, 32.29], [-0.37, 8.47, 32.42], [-1.82, 5.91, 32.36], [-6.02, 8.76, 32.55], [-5.84, 4.97, 31.01], [2.17, 7.33, 31.6], [1.41, 4.4, 30.12], [-4.0, 7.59, 30.79], [-2.62, 3.86, 30.09], [-7.35, 5.41, 28.5]], "largest_force_eV_per_A": 0.032}, "notes_on_the_results": {"warnings": ["The joined cell has rearranged, moving an atom of Ge in GeTe by 2.5 Å and an atom of Ca in Ca₂Ge by 3.0 Å, and another search could end elsewhere.", "The crystals have begun to react or mix, and the values include that. These atoms have lost at least half of their shortest bonds to their own crystal, and are bonded to the other: 1 Te of GeTe (from Ge to Ge) and 2 Ge of GeTe (from Te to Ge).", "The comparison with measurements had no search of the whole zone, and took every spin–orbit shift from r²SCAN, so it doesn't test how the edges of GeTe are found here."]}, "run_times": ["structure search with the learned potential PET-MAD and D3 (138 atoms): 285 s on 16 vCPUs (AMD EPYC).", "r²SCAN+rVV10 potentials and edges of a bulk crystal in our DFT code, 2 runs (2 to 12 atoms): 6 to 11 s each on 16 vCPUs (AMD EPYC).", "HSE06 band edges of a bulk crystal in our DFT code, 2 runs (2 to 12 atoms): 10 to 11 s each on 16 vCPUs (AMD EPYC).", "r²SCAN+rVV10 relaxation of a slab in our DFT code, 3 runs (66 to 138 atoms): 52 to 968 s each on 16 vCPUs (AMD EPYC).", "r²SCAN+rVV10 single point of a slab in our DFT code, 3 runs (66 to 138 atoms): 49 to 569 s each on 16 vCPUs (AMD EPYC, Intel Xeon).", "HSE06 band edges of GeTe, at listed points and over the zone, in our DFT code (2 atoms): 11 s on 16 vCPUs (AMD EPYC).", "HSE06 band edges of GeTe over the zone, without and with spin–orbit coupling, each started from r²SCAN, in our DFT code (2 atoms): 110 s on 16 vCPUs (Intel Xeon).", "HSE06 band edges of Ca₂Ge, at listed points and over the zone, in our DFT code (12 atoms): 16 s on 16 vCPUs (Intel Xeon)."]}